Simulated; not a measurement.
{"series": "Competing phases: a (110) superlattice of rutile TiO₂ and SnO₂, stress-free", "what_changes": "the number of planes of each", "about": "These values are gathered from the members' own records, and the series may have further members that aren't given here. A pair of members is compared in the methods that have both. The methods disagree on it if two put it in opposite orders, each by more than any stated margin, and it's otherwise too close to tell if one is within that margin. Signs are counted likewise. A percentage is null where the mean size is within the margin. Agreement between methods doesn't show that they're right.", "quantities": [{"quantity": "its energy over the compounds into which it could split, in meV per formula unit", "methods_and_checks": ["DFT in VASP at 0 K, in small ordered cells, from structures that the learned potential PET-MAD proposed. Each functional has its own relaxations, but for HSE06, which is on the r²SCAN+rVV10 structures. For such cells it has no check against measurements."], "members": [{"member": "3 and 1", "r²SCAN+rVV10": 78.5, "PBEsol": 82.0, "LDA": 91.6, "HSE06": 76.2}, {"member": "2 and 1", "r²SCAN+rVV10": 87.3, "PBEsol": 90.4, "LDA": 102.4, "HSE06": 83.9}, {"member": "1 and 1", "r²SCAN+rVV10": 88.0, "PBEsol": 89.5, "LDA": 102.6, "HSE06": 82.8}, {"member": "2 and 2", "r²SCAN+rVV10": 91.1, "PBEsol": 94.3, "LDA": 107.7, "HSE06": 86.0}, {"member": "1 and 3", "r²SCAN+rVV10": 60.2, "PBEsol": 61.4, "LDA": 70.6, "HSE06": 55.7}], "agreement": {"margin": 1.5, "all methods": {"on_each_member's_sign": {"agree": 5, "disagree": 0}, "on_each_pair's_order": {"agree": 9, "disagree": 0, "too_close_to_tell": 1}}, "PBEsol against r²SCAN+rVV10": {"on_each_member's_sign": {"agree": 5, "disagree": 0}, "on_each_pair's_order": {"agree": 9, "disagree": 0, "too_close_to_tell": 1}, "mean_difference": 2.5, "mean_absolute_difference_as_percent_of_the_mean_size": 3.1, "mean_absolute_difference_in_changes_between_members_as_percent_of_their_mean_size": 8.8}, "LDA against r²SCAN+rVV10": {"on_each_member's_sign": {"agree": 5, "disagree": 0}, "on_each_pair's_order": {"agree": 9, "disagree": 0, "too_close_to_tell": 1}, "mean_difference": 14.0, "mean_absolute_difference_as_percent_of_the_mean_size": 17.2, "mean_absolute_difference_in_changes_between_members_as_percent_of_their_mean_size": 20.2}, "HSE06 against r²SCAN+rVV10": {"on_each_member's_sign": {"agree": 5, "disagree": 0}, "on_each_pair's_order": {"agree": 9, "disagree": 0, "too_close_to_tell": 1}, "mean_difference": -4.1, "mean_absolute_difference_as_percent_of_the_mean_size": 5.1, "mean_absolute_difference_in_changes_between_members_as_percent_of_their_mean_size": 10.5}}}]}